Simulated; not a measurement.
{"material": "amorphous Si₇₆La₁₅Y₉ oxide", "family": "silicate, aluminate and oxynitride glasses", "design": {"Al": 0, "Mg": 0, "Sr": 0, "La": 15, "Y": 9, "Sc": 0, "Ta": 0, "Ti": 0, "nitrogen": 0}, "nominal_atomic_percent": {"Si": 26.39, "La": 5.21, "Y": 3.12, "O": 65.28}, "method": "One small cell of this glass, which a learned potential quenched from the melt. r²SCAN in the DFT code relaxed the atoms without spin, in a cell whose volume the potential had set, and HSE06 was run on the result. A gap lies between a cell's highest filled and lowest empty levels at Γ, so tail and defect states count. The formation energy is from the elements' crystals and O₂ and N₂ molecules, with no correction. The quench is many orders of magnitude faster than any real melt's, and the glass has no hydrogen or pores, so a deposited film may be denser or lighter. This composition may crystallise or unmix when it is really melted.", "check_against_measurements": "None of these values has been checked against measurements.", "atoms_in_the_cell": {"La": 4, "O": 51, "Si": 21, "Y": 2}, "shows_crystalline_order": false, "formation_energy_ev_per_atom": -3.092, "r2scan_gap_ev": 4.49, "hse06_gap_ev": 6.034, "relaxation": {"converged": true, "steps": 18, "energy_change_ev": -0.203, "largest_force_left_ev_per_angstrom": 0.053}, "structure_from_the_learned_potential": {"cubic_cell_side_angstrom": 10.519, "positions_angstrom": {"La": [[2.142, 0.45, 4.888], [7.251, 7.56, 1.446], [10.105, 7.636, 4.955], [2.646, 5.518, 9.955]], "O": [[9.471, 0.511, 2.133], [5.094, 4.696, 5.713], [9.676, 2.917, 7.563], [5.176, 7.06, 4.49], [8.347, 2.751, 9.874], [7.402, 0.821, 3.941], [0.437, 9.41, 3.592], [9.373, 9.241, 6.361], [9.163, 3.655, 3.19], [9.021, 0.629, 8.373], [7.254, 6.436, 5.821], [6.66, 6.865, 8.357], [2.373, 0.026, 9.634], [8.753, 6.33, 2.9], [1.105, 4.949, 8.036], [8.61, 7.828, 10.238], [3.139, 2.709, 6.009], [6.732, 4.968, 3.688], [7.584, 4.462, 1.281], [0.013, 9.179, 8.806], [0.894, 0.276, 7.015], [0.887, 4.887, 3.901], [0.458, 6.877, 9.523], [5.289, 2.35, 4.522], [5.681, 9.334, 8.108], [0.488, 2.186, 9.515], [5.034, 1.323, 8.65], [1.616, 0.438, 1.739], [3.456, 4.101, 3.757], [3.421, 3.434, 8.97], [9.534, 4.43, 5.569], [2.772, 7.81, 0.047], [3.556, 10.374, 6.933], [3.42, 9.145, 4.182], [6.058, 0.582, 6.27], [5.774, 3.228, 10.323], [1.073, 7.402, 6.906], [2.283, 5.058, 1.579], [3.952, 7.31, 8.218], [2.646, 6.664, 3.715], [0.551, 2.325, 4.714], [4.548, 7.657, 2.151], [7.648, 2.566, 5.81], [7.247, 1.827, 1.543], [3.64, 1.862, 0.485], [9.271, 6.509, 7.491], [7.262, 9.662, 1.956], [5.382, 7.984, 10.326], [7.639, 4.53, 7.526], [0.143, 8.88, 0.958], [3.975, 9.943, 1.108]], "Si": [[8.577, 3.585, 6.596], [7.685, 6.133, 7.371], [7.236, 3.043, 0.497], [9.997, 10.13, 7.534], [6.033, 5.774, 4.93], [9.509, 2.071, 8.994], [4.477, 2.437, 9.712], [10.134, 8.226, 10.08], [0.264, 10.06, 2.101], [2.81, 0.462, 0.579], [5.394, 7.847, 8.651], [2.339, 5.138, 3.172], [0.335, 6.365, 7.921], [5.048, 0.183, 7.469], [6.594, 1.561, 5.109], [4.206, 3.462, 5.056], [8.119, 4.832, 2.802], [3.902, 7.714, 3.698], [4.065, 8.387, 0.764], [10.365, 3.693, 4.317], [7.842, 0.569, 2.389]], "Y": [[2.328, 8.99, 8.201], [1.631, 2.76, 7.717]]}}, "structure_relaxed_by_dft": {"cubic_cell_side_angstrom": 10.519, "positions_angstrom": {"La": [[2.26, 0.483, 4.815], [7.301, 7.552, 1.392], [10.078, 7.669, 4.788], [2.512, 5.493, 10.088]], "O": [[9.561, 0.641, 2.126], [5.14, 4.64, 5.738], [9.605, 3.026, 7.594], [5.15, 7.015, 4.633], [8.417, 2.565, 9.927], [7.548, 0.938, 3.979], [0.493, 9.437, 3.494], [9.227, 9.182, 6.205], [9.223, 3.648, 3.316], [8.971, 0.663, 8.092], [7.249, 6.429, 5.881], [6.531, 6.907, 8.394], [2.453, 10.214, 9.669], [8.778, 6.276, 2.815], [1.025, 5.005, 8.042], [8.633, 7.876, 10.169], [3.239, 2.633, 6.029], [6.772, 4.984, 3.716], [7.616, 4.272, 1.342], [10.45, 9.25, 8.662], [0.857, 0.097, 6.75], [0.865, 5.03, 4.042], [0.547, 7.041, 9.448], [5.314, 2.347, 4.451], [5.655, 9.386, 8.112], [0.538, 1.989, 9.27], [4.993, 1.378, 8.515], [1.659, 0.489, 1.684], [3.396, 4.078, 3.838], [3.42, 3.503, 8.957], [9.422, 4.594, 5.649], [2.835, 7.527, 0.495], [3.577, 10.372, 6.821], [3.43, 9.1, 4.243], [6.079, 0.572, 6.203], [5.809, 3.133, 10.294], [0.96, 7.365, 6.771], [2.136, 4.86, 1.672], [3.831, 7.434, 8.326], [2.731, 6.652, 3.618], [0.608, 2.577, 5.097], [4.785, 7.718, 2.289], [7.561, 2.696, 5.851], [7.186, 1.619, 1.499], [3.635, 1.764, 0.334], [9.184, 6.564, 7.646], [7.545, 9.53, 2.238], [5.363, 8.052, 10.373], [7.549, 4.59, 7.636], [0.126, 9.022, 0.84], [3.965, 9.899, 1.233]], "Si": [[8.488, 3.698, 6.66], [7.615, 6.195, 7.456], [7.251, 2.884, 0.498], [9.916, 10.092, 7.326], [6.061, 5.744, 4.977], [9.515, 1.994, 8.885], [4.463, 2.447, 9.621], [10.127, 8.342, 9.983], [0.306, 10.131, 2.03], [2.856, 0.36, 0.534], [5.3, 7.934, 8.709], [2.304, 5.125, 3.227], [0.275, 6.424, 7.896], [5.05, 0.201, 7.397], [6.622, 1.612, 5.101], [4.244, 3.434, 5.067], [8.153, 4.775, 2.825], [3.973, 7.697, 3.749], [4.108, 8.333, 0.923], [10.358, 3.832, 4.496], [7.955, 0.544, 2.455]], "Y": [[2.243, 9.024, 7.969], [1.554, 2.906, 7.53]]}}, "run_times": ["a learned potential's quench at 7 K/ps in LAMMPS, 4 melts to a run, 4 runs (398 to 400 atoms): 3,078 to 4,224 s each on 4 vCPUs (AMD EPYC).", "a learned potential's quench of 6 small cells in LAMMPS (78 atoms): 252 s on 4 vCPUs (AMD EPYC).", "r²SCAN relaxation, 6 runs (78 to 83 atoms): 47 to 75 s each on 16 vCPUs (AMD EPYC, Intel Xeon).", "r²SCAN single point, 6 runs (78 to 83 atoms): 7 to 9 s each on 16 vCPUs (AMD EPYC, Intel Xeon).", "HSE06 single point, 6 runs (78 to 83 atoms): 13 to 27 s each on 16 vCPUs (AMD EPYC, Intel Xeon)."]}